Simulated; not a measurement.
{"formula": "ScNi5Al2", "space_group": "I4/mmm", "property": "orbital make-up of the electronic states", "method": {"name": "r²SCAN, with Löwdin's projections of the states", "program": "our DFT code", "known_error": "In our tests on 61 crystals, our DFT code and VASP agreed within 0.05 eV on a centre and 1 point on a share nine times in ten, but another choice of orbitals often changes a share by 10 to 60% of itself, and typically moves a centre by 0.1 eV, or by 0.3 for an early metal's d and 0.7 for a metal's p."}, "notes": ["Our DFT code projects the states on free atoms' orbitals, made orthogonal by Löwdin's method, and our own script averages over energy, so counts and shares are approximate.", "A shell's centre is the mean energy of the middle 80% of its filled states, over all its element's atoms, and its marks are the means around their 10% and 90% points. Its count includes its share of the bonds, so a formally empty shell has one too.", "Energies are from the Fermi level, and states are counted down to −12 eV, or −17 for Sc 3d and Al 3p. A shell may have gaps between its marks, so its centre is a mean and needn't be a level. Weight in a distant band can pull a mark far out, and the centre too.", "Densities of states are of both spins, and are converged to about 5%, except beside narrow peaks and in dips. Those at the Fermi level are averaged over about 0.1 eV, so beside a steep edge they take in its tail.", "The rest of the states lies in shells that aren't named, such as most elements' outer s, or in no orbital, as between the atoms. Most metals' empty p shells aren't projected on, so their neighbours' counts and shares take in part of that weight.", "The d shell of Sc is wide enough to take in part of the neighbours' states, so its weight in the filled states and at the Fermi level can be too high."], "structure": {"cell": {"a": 3.794, "c": 13.463}, "sites": [["Sc", "2a", 0, 0, 0], ["Ni", "2b", 0, 0, 0.5], ["Ni", "8g", 0, 0.5, 0.1358], ["Al", "4e", 0, 0, 0.2519]], "relaxed_in": "r²SCAN", "starting_structure": "a guess, made by putting other elements into a structure that a learned potential had relaxed, and scaling its cell"}, "values": {"filled_shells": {"Sc 3d": {"electrons_per_atom": 2.0, "centre_eV": -2.46, "lower_mark_eV": -4.3, "upper_mark_eV": -0.7}, "Ni 3d": {"electrons_per_atom": 8.9, "centre_eV": -2.02, "lower_mark_eV": -3.5, "upper_mark_eV": -0.8}, "Al 3p": {"electrons_per_atom": 2.5, "centre_eV": -4.45, "lower_mark_eV": -8.2, "upper_mark_eV": -1.2}}, "states_at_the_fermi_level_per_eV_per_atom": 0.33, "mean_states_per_eV_per_atom_in_ranges_from_the_fermi_level": {"−1.5 to 0 eV": 1.25, "−0.3 to 0 eV": 0.42, "0 to 0.3 eV": 0.3, "0 to 1.5 eV": 0.36}, "shares_at_the_fermi_level_percent": {"Ni 3d": 68, "Al 3p": 15, "Sc 3d": 6, "the rest": 12}, "states_at_the_fermi_level_per_eV_per_atom_of_its_element": {"Sc 3d": 0.16, "Ni 3d": 0.36, "Al 3p": 0.2}}, "ground_state": {"method": "r²SCAN", "program": "our DFT code", "energy_above_hull_meV_per_atom": 21, "magnetic_order": "none"}, "notes_on_the_results": {"notes": ["Within 1.5 eV of the Fermi level the density of states, per eV and atom and averaged over about 0.1 eV, is highest (2.42) at the lower end of that range. Within 1.5 eV of the Fermi level it is lowest (0.28) at +0.50 eV."]}, "run_times": {"this_property": ["Our DFT code, r²SCAN single point with density of states (8 atoms, 10×10×10 k-mesh, 18×18×18 k-mesh for the density of states): 21 s on 16 vCPUs (AMD EPYC)."]}}